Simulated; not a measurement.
{"material": "P4₂/nmc Nb₄O₅(101) on Pmc2₁ AlInN₂(110) [wurtzite (10-10)]", "family": "metals on semiconductors and insulators", "design": {"substrate": "AlInN2", "film": "Nb4O5", "fit": 1}, "method": "One abrupt interface between two stoichiometric slabs in vacuum, at 0 K, with the film strained to the substrate. Indices are on the axes of each space group's standard setting. Each crystal was relaxed beforehand in r²SCAN+rVV10 in VASP. The learned potential PET-MAD ranked its faces and endings, and with D3 chose the arrangement, and but for magnetic metals and some other magnets set the film's thinning and inner displacements and each slab's far face, which DFT holds as they are. r²SCAN+rVV10 in our DFT code (PAW, 480 eV, dipole correction) relaxed up to 6 Å on each side of the interface, and the same atoms of each slab alone, for up to three pairs of endings. The values are those of the pair with the highest work of separation less the cost of its two cuts, which is the potential's less what the bare slabs gain in DFT. Band edges are those of the unstrained bulk crystals in HSE06, plus any spin–orbit shift from r²SCAN in VASP, lined up by the atoms' potentials in each slab's middle, and followed to the interface along any field there.", "check_against_measurements": {"summary": "The barriers were compared with published measurements on 249 pairs, whatever face was measured and with a pair's two barriers related by its measured gap, and were 0.45 eV off for electrons and 0.53 for holes (root mean square), with the largest misses on wide gaps. Their differences between two substrates under one metal beat predicting none, though for electrons only narrowly without the gaps of over 5 eV, but those between two metals on one substrate didn't: they were 0.44 eV off against 0.38, though 70% of those measured at 0.2 eV or more had the right sign. The works were compared with those of 62 pairs, mostly from liquid drops on ceramics or glass and then raised by 28% (the median by which the solid metals' calculated surface energies exceed their liquids' measured surface tensions), and were 0.76 J/m² too high on average, most of all on nitrides, SiC and diamond, and their differences were worse than predicting none (1.04 against 0.54 J/m²). The dipole is unchecked. Where two metals' barriers were calculated to differ by 0.65 eV or more, the measured difference was typically a third of that, so a ranking of metals is the calculation's, and may not hold in real contacts. The 25 electron barriers that were calculated at 0.6 eV or less, with 1.5 eV or more for holes, were 0.5 eV too low on average. About a fifth of the library was added after this comparison: most of its magnets, ordered alloys and semimetals, every crystal of over 24 atoms, and those with Pr, Nd or a noble gas. Eleven electron barriers with those metals, seven of them Cr's, were then 0.77 eV off, or 0.43 without Cr on BN, which was 2.2 eV too low. Three more were stopped unfinished.", "properties": {"electron barrier": {"bar": "missed, with an error in a change of substrate of 0.63 eV, against a bar of 0.40 and 1.31 for predicting no change", "least_change_taken_as_resolved": "0.65 eV"}, "hole barrier": {"bar": "missed, with an error in a change of substrate of 0.80 eV, against a bar of 0.40 and 1.71 for predicting no change", "least_change_taken_as_resolved": "0.8 eV"}}, "failed": {"a barrier's change between two metals on one substrate": "an error of 0.44 eV, against a bar of 0.40 and 0.38 for predicting no change", "work of separation": "an error in a change of 1.04 J/m², against a bar of 0.45 and 0.54 for predicting no change"}}, "known_limit": "Against measurements of liquid metals on crystals with a gap, this method's works of separation did worse than predicting no change. They are those of ideal, clean faces, and can be many times the measured ones, above all on diamond, SiC and nitrides.", "warnings": ["AlInN₂ is a small ordered cell, which stands for a crystal whose mixed atoms are usually disordered. Its gap and band edges may differ from a random one's by a few tenths of an eV.", "Nothing tests how far the two crystals would react in time, or whether this interface could be grown. Other faces, endings or oxygen contents can give very different values."], "caution": "Some of these results are doubtful; see the notes after them.", "substrate": {"formula": "AlInN2", "space_group": "Pmc2_1", "lattice_lengths_A": [3.288, 5.762, 5.368], "face": "(110)", "cells_in_the_ending": 1, "outer_planes_before_relaxing": "AlInN₂, AlInN₂ at 1.0 Å, AlInN₂ at 2.9 Å", "on_the_relaxed_bare_face": "each element's outermost atom lies at a depth of 0.0 Å for N, 0.0 Å for In and 0.3 Å for Al", "hse06_gap_eV": 2.51, "r2scan_rvv10_gap_without_spin_orbit_coupling_eV": 1.75, "spin_orbit_coupling_included": true, "bare_ionisation_energy_eV": 6.1, "bare_electron_affinity_eV": 3.59}, "film": {"formula": "Nb4O5", "space_group": "P4_2/nmc", "lattice_lengths_A": [6.645, 6.645, 4.8], "face": "(101)", "cells_in_the_ending": 1, "outer_planes_before_relaxing": "Nb, O₄ at 0.8 Å, Nb₂ at 1.1 Å, Nb at 1.6 Å (the cut goes through a plane of Nb₂, and leaves it partly filled, with Nb)", "on_the_relaxed_bare_face": "each element's outermost atom lies at a depth of 0.0 Å for Nb and 0.4 Å for O", "note": "The lattice lengths are the unstrained crystal's, and the bare levels the strained film's.", "bare_work_function_eV": 3.25}, "fit": "2 cells of Nb₄O₅(101) on 3 of AlInN₂(110), with [010] along [1-10], in 106.8 Å² and 276 atoms; the film is strained by −0.2% and −1.8% in the plane and +0.9% along its normal", "values": {"electron_barrier_eV": 0.02, "hole_barrier_eV": 2.5, "work_of_separation_J_per_m2": 2.11, "shortest_distance_across_A": 1.84, "interface_dipole_eV": -0.36}, "standard_errors": {"work_of_separation_J_per_m2": 0.1, "electron_barrier_eV": 0.2, "hole_barrier_eV": 0.2, "interface_dipole_eV": 0.23}, "definitions": {"electron_barrier_eV": "The substrate's conduction edge less the Fermi level.", "hole_barrier_eV": "The Fermi level less the substrate's valence edge.", "work_of_separation_J_per_m2": "The energy to part the interface into two relaxed slabs, with the film still strained.", "shortest_distance_across_A": "The shortest distance between an atom of the substrate and one of the film.", "interface_dipole_eV": "How far joining raises the film's levels against the substrate's, from where a common vacuum level puts them.", "standard_errors": "Rough allowances for tied endings, a field in a slab, charge in r²SCAN's bands or a semimetal's gap on the k-mesh. They aren't statistical, and leave out the method's own error."}, "search": ["the learned potential PET-MAD, with D3's dispersion, relaxed 32 placings of 2 pairs of endings, and has a work of separation of 2.11 J/m² for this one", "AlInN₂ ends, before relaxing and in one cell of its face, in AlInN₂, AlInN₂ at 1.0 Å, AlInN₂ at 2.9 Å", "Nb₄O₅ ends, before relaxing and in one cell of its face, in Nb, O₄ at 0.8 Å, Nb₂ at 1.1 Å, Nb at 1.6 Å (the cut goes through a plane of Nb₂, and leaves it partly filled, with Nb)", "AlInN₂'s indices are on its ordered cell's axes, and its (110) is the (10-10) face of its parent wurtzite"], "other_endings": ["in the same DFT with Nb₄O₅ ending in O, Nb at 0.4 Å, Nb₂ at 0.8 Å, O₄ at 1.1 Å (the cut goes through a plane of O₂, and leaves it partly filled, with O), which ranks 0.06 J/m² behind: electron barrier 0.10 eV, hole barrier 2.41 eV, dipole −0.14 eV and work of separation 1.91 J/m², with a bare work function of 3.55 eV for Nb₄O₅ and O–Al nearest across (its joined cell's furthest atom, of In, moved 1.06 Å; less sure, for charge in r²SCAN's own bands)", "another pair of endings ties with the first, in this ranking or in the potential's alone, so its values could have come first"], "bonding": "shortest distance across 1.84 Å (O–Al, the film's atom first); contacts within 1.17 times their covalent radii and 0.7 Å of both atoms' shortest: O–Al 2.8 per nm² at 1.84–1.98 Å, Nb–N 6.6 per nm² at 2.08–2.59 Å, O–In 2.8 per nm² at 2.13–2.24 Å, Nb–Al 1.9 per nm² at 2.71–2.76 Å", "structure": {"cell_A": [[0.0, 6.634, 0.0], [-16.105, 0.0, 0.0], [0.0, 0.0, 44.8]], "symbols": "N In Al N N Al In N N In Al N N Al In N N In Al N N Al In N N In Al N N Al In N N In Al N N Al In N N In Al N N Al In N N In Al N N Al In N N In Al N N Al In N N In Al N N Al In N N In Al N N Al In N N In Al N N Al In N N In Al N N Al In N N In Al N N Al In N N In Al N N Al In N N In Al N N Al In N N In Al N N Al In N N In Al N N Al In N N In Al N N Al In N N In Al N N Al In N N In Al N N Al In N N In Al N N Al In N Nb O O O O Nb Nb Nb O O Nb Nb Nb O O O O Nb Nb O O O O Nb Nb Nb O O Nb Nb Nb O O O O Nb Nb O O O O Nb Nb Nb O O Nb Nb Nb O O O O Nb Nb O O O O Nb Nb Nb O O Nb Nb Nb O O O O Nb Nb O O O O Nb Nb Nb O O Nb Nb Nb O O O O Nb Nb O O O O Nb Nb Nb O O Nb Nb Nb O O O O Nb", "substrate_atoms": 168, "positions_from_the_learned_potential_A": [[-5.91, 4.43, 7.1], [-7.95, 4.37, 7.12], [-7.94, 0.99, 7.39], [-6.21, 0.83, 7.08], [-8.89, 6.12, 7.82], [-10.78, 6.02, 7.89], [-10.78, 2.57, 7.88], [-8.62, 2.56, 8.06], [-5.87, 6.08, 9.82], [-8.05, 5.98, 9.88], [-8.04, 2.61, 9.93], [-6.17, 2.47, 9.94], [-8.85, 1.12, 10.72], [-10.74, 1.01, 10.8], [-10.76, 4.24, 10.82], [-8.57, 4.17, 10.89], [-5.87, 1.07, 12.65], [-8.05, 1.0, 12.69], [-8.04, 4.24, 12.74], [-6.16, 4.1, 12.81], [-8.85, 2.76, 13.58], [-10.73, 2.63, 13.65], [-10.73, 5.87, 13.7], [-8.55, 5.8, 13.74], [-5.87, 2.69, 15.51], [-8.05, 2.63, 15.55], [-8.04, 5.87, 15.59], [-6.16, 5.73, 15.67], [-8.85, 4.39, 16.43], [-10.73, 4.26, 16.51], [-10.73, 0.86, 16.55], [-8.55, 0.8, 16.59], [-5.87, 4.32, 18.36], [-8.05, 4.26, 18.4], [-8.04, 0.86, 18.45], [-6.16, 0.73, 18.52], [-8.85, 6.02, 19.29], [-10.73, 5.89, 19.36], [-10.73, 2.49, 19.41], [-8.55, 2.43, 19.45], [-5.89, 5.99, 21.21], [-8.07, 5.95, 21.22], [-8.06, 2.49, 21.24], [-6.18, 2.39, 21.36], [-8.84, 1.05, 22.18], [-10.72, 0.9, 22.24], [-10.78, 4.14, 22.24], [-8.6, 4.08, 22.11], [-5.89, 1.05, 23.95], [-8.03, 0.97, 24.15], [-7.99, 4.14, 23.81], [-6.13, 4.02, 24.14], [-8.57, 2.85, 24.98], [-10.4, 2.54, 25.08], [-10.45, 5.78, 25.02], [-8.29, 5.62, 24.92], [-0.54, 4.43, 7.1], [-2.58, 4.37, 7.12], [-2.57, 0.99, 7.39], [-0.84, 0.83, 7.08], [-3.52, 6.12, 7.82], [-5.41, 6.02, 7.89], [-5.41, 2.57, 7.88], [-3.25, 2.56, 8.06], [-0.5, 6.08, 9.82], [-2.68, 5.98, 9.88], [-2.67, 2.61, 9.93], [-0.8, 2.47, 9.94], [-3.48, 1.12, 10.72], [-5.37, 1.01, 10.8], [-5.39, 4.24, 10.82], [-3.21, 4.17, 10.89], [-0.5, 1.07, 12.65], [-2.68, 1.0, 12.69], [-2.67, 4.24, 12.74], [-0.8, 4.1, 12.81], [-3.48, 2.76, 13.58], [-5.36, 2.63, 13.65], [-5.36, 5.87, 13.7], [-3.18, 5.8, 13.74], [-0.5, 2.69, 15.51], [-2.68, 2.63, 15.55], [-2.67, 5.87, 15.59], [-0.8, 5.73, 15.67], [-3.48, 4.39, 16.43], [-5.36, 4.26, 16.51], [-5.36, 0.86, 16.55], [-3.18, 0.8, 16.59], [-0.5, 4.32, 18.36], [-2.68, 4.26, 18.4], [-2.67, 0.86, 18.45], [-0.8, 0.73, 18.52], [-3.48, 6.02, 19.29], [-5.36, 5.89, 19.36], [-5.36, 2.49, 19.41], [-3.18, 2.43, 19.45], [-0.48, 5.96, 21.26], [-2.65, 5.9, 21.25], [-2.65, 2.5, 21.3], [-0.77, 2.38, 21.42], [-3.47, 1.03, 22.17], [-5.34, 0.92, 22.14], [-5.33, 4.15, 22.12], [-3.21, 4.06, 22.3], [-0.61, 0.94, 24.13], [-2.76, 0.89, 24.17], [-2.83, 4.13, 24.17], [-0.99, 4.03, 24.23], [-3.57, 2.65, 25.15], [-5.4, 2.52, 24.94], [-5.51, 5.89, 24.85], [-3.42, 5.69, 25.15], [-11.28, 4.43, 7.1], [-13.32, 4.37, 7.12], [-13.31, 0.99, 7.39], [-11.58, 0.83, 7.08], [-14.25, 6.12, 7.82], [-0.04, 6.02, 7.89], [-0.04, 2.57, 7.88], [-13.98, 2.56, 8.06], [-11.24, 6.08, 9.82], [-13.41, 5.98, 9.88], [-13.4, 2.61, 9.93], [-11.54, 2.47, 9.94], [-14.22, 1.12, 10.72], [-0.0, 1.01, 10.8], [-0.02, 4.24, 10.82], [-13.94, 4.17, 10.89], [-11.24, 1.07, 12.65], [-13.42, 1.0, 12.69], [-13.41, 4.24, 12.74], [-11.53, 4.1, 12.81], [-14.22, 2.76, 13.58], [-16.09, 2.63, 13.65], [-16.1, 5.87, 13.7], [-13.92, 5.8, 13.74], [-11.24, 2.69, 15.51], [-13.42, 2.63, 15.55], [-13.41, 5.87, 15.59], [-11.53, 5.73, 15.67], [-14.22, 4.39, 16.43], [-16.09, 4.26, 16.51], [-16.1, 0.86, 16.55], [-13.92, 0.8, 16.59], [-11.24, 4.32, 18.36], [-13.42, 4.26, 18.4], [-13.41, 0.86, 18.45], [-11.53, 0.73, 18.52], [-14.22, 6.02, 19.29], [-16.09, 5.89, 19.36], [-16.1, 2.49, 19.41], [-13.92, 2.43, 19.45], [-11.24, 5.98, 21.26], [-13.44, 5.94, 21.27], [-13.41, 2.46, 21.29], [-11.53, 2.36, 21.41], [-14.18, 1.03, 22.29], [-16.07, 0.9, 22.27], [-16.09, 4.14, 22.31], [-13.89, 4.05, 22.19], [-11.15, 1.0, 24.19], [-13.45, 0.92, 24.39], [-13.42, 4.08, 23.98], [-11.47, 3.98, 24.4], [-14.45, 2.82, 24.93], [-0.24, 2.54, 25.08], [-0.18, 5.78, 25.18], [-14.11, 5.55, 24.88], [-6.2, 0.86, 37.72], [-7.19, 2.44, 37.32], [-3.1, 2.66, 37.22], [-3.1, 5.69, 37.22], [-7.19, 5.91, 37.32], [-9.2, 5.47, 36.74], [-9.21, 2.89, 36.74], [-3.83, 0.86, 36.45], [-5.66, 4.18, 35.87], [-9.49, 0.86, 36.37], [-3.55, 4.18, 35.83], [-6.25, 6.04, 35.36], [-6.25, 2.31, 35.36], [-8.19, 2.75, 34.93], [-4.17, 2.24, 34.96], [-4.16, 6.11, 34.96], [-8.2, 5.61, 34.93], [-9.48, 4.18, 34.13], [-8.75, 0.86, 34.11], [-1.95, 2.27, 33.3], [-5.99, 2.75, 33.31], [-5.99, 5.61, 33.31], [-1.95, 6.08, 33.3], [-3.91, 5.53, 32.98], [-3.91, 2.82, 32.98], [-6.62, 0.86, 32.53], [-8.52, 4.18, 32.17], [-4.47, 0.86, 32.18], [-6.33, 4.18, 31.76], [-9.02, 6.13, 31.39], [-9.02, 2.21, 31.39], [-3.04, 2.74, 31.01], [-6.93, 2.28, 30.97], [-6.93, 6.07, 30.98], [-3.04, 5.63, 31.01], [-4.21, 4.18, 30.15], [-3.55, 0.87, 30.08], [-4.68, 2.32, 29.08], [-8.81, 2.69, 29.36], [-8.79, 5.61, 29.37], [-4.68, 6.04, 29.14], [-6.68, 5.58, 28.9], [-6.68, 2.7, 28.89], [-9.42, 0.84, 28.54], [-3.08, 4.17, 28.11], [-7.28, 0.84, 28.38], [-9.23, 4.15, 28.08], [-3.56, 6.0, 27.24], [-3.52, 2.37, 27.21], [-5.86, 2.66, 26.73], [-10.15, 2.35, 26.95], [-10.02, 5.97, 27.15], [-5.8, 5.52, 26.95], [-7.31, 4.14, 26.43], [-14.26, 0.86, 37.72], [-15.24, 2.44, 37.32], [-11.15, 2.66, 37.22], [-11.15, 5.69, 37.22], [-15.24, 5.91, 37.32], [-1.15, 5.47, 36.74], [-1.16, 2.89, 36.74], [-11.88, 0.86, 36.45], [-13.71, 4.18, 35.87], [-1.44, 0.86, 36.37], [-11.6, 4.18, 35.83], [-14.3, 6.04, 35.36], [-14.3, 2.31, 35.36], [-0.14, 2.75, 34.93], [-12.22, 2.24, 34.96], [-12.22, 6.11, 34.96], [-0.14, 5.61, 34.93], [-1.43, 4.18, 34.13], [-0.69, 0.86, 34.11], [-10.01, 2.27, 33.3], [-14.05, 2.75, 33.31], [-14.05, 5.61, 33.31], [-10.0, 6.08, 33.3], [-11.96, 5.53, 32.98], [-11.97, 2.82, 32.98], [-14.67, 0.86, 32.53], [-0.47, 4.18, 32.17], [-12.52, 0.86, 32.18], [-14.48, 4.18, 31.91], [-1.09, 6.16, 31.35], [-1.09, 2.21, 31.34], [-10.97, 2.77, 31.09], [-15.11, 2.29, 31.11], [-15.11, 6.07, 31.12], [-10.97, 5.58, 31.09], [-12.31, 4.17, 30.39], [-11.52, 0.85, 30.32], [-12.88, 2.28, 29.68], [-0.81, 2.8, 29.32], [-0.81, 5.61, 29.36], [-12.88, 6.05, 29.69], [-14.81, 5.64, 29.14], [-14.81, 2.75, 29.14], [-1.37, 0.9, 28.46], [-11.48, 4.15, 28.3], [-15.37, 0.88, 28.61], [-0.81, 4.21, 27.81], [-11.87, 6.17, 27.89], [-11.91, 2.13, 27.85], [-13.79, 2.52, 27.39], [-1.31, 2.38, 26.76], [-1.52, 6.03, 27.0], [-13.77, 5.89, 27.39], [-14.38, 4.21, 26.58]], "relaxed_positions_A": [[-5.91, 4.43, 7.1], [-7.95, 4.37, 7.12], [-7.94, 0.99, 7.39], [-6.21, 0.83, 7.08], [-8.89, 6.12, 7.82], [-10.78, 6.02, 7.89], [-10.78, 2.57, 7.88], [-8.62, 2.56, 8.06], [-5.87, 6.08, 9.82], [-8.05, 5.98, 9.88], [-8.04, 2.61, 9.93], [-6.17, 2.47, 9.94], [-8.85, 1.12, 10.72], [-10.74, 1.01, 10.8], [-10.76, 4.24, 10.82], [-8.57, 4.17, 10.89], [-5.87, 1.07, 12.65], [-8.05, 1.0, 12.69], [-8.04, 4.24, 12.74], [-6.16, 4.1, 12.81], [-8.85, 2.76, 13.58], [-10.73, 2.63, 13.65], [-10.73, 5.87, 13.7], [-8.55, 5.8, 13.74], [-5.87, 2.69, 15.51], [-8.05, 2.63, 15.55], [-8.04, 5.87, 15.59], [-6.16, 5.73, 15.67], [-8.85, 4.39, 16.43], [-10.73, 4.26, 16.51], [-10.73, 0.86, 16.55], [-8.55, 0.8, 16.59], [-5.87, 4.32, 18.36], [-8.05, 4.26, 18.4], [-8.04, 0.86, 18.45], [-6.16, 0.73, 18.52], [-8.85, 6.02, 19.29], [-10.73, 5.89, 19.36], [-10.73, 2.49, 19.41], [-8.55, 2.43, 19.45], [-5.89, 5.99, 21.2], [-8.07, 5.96, 21.24], [-8.06, 2.49, 21.25], [-6.18, 2.39, 21.34], [-8.85, 1.06, 22.16], [-10.73, 0.92, 22.24], [-10.79, 4.15, 22.28], [-8.61, 4.08, 22.09], [-5.91, 1.06, 23.94], [-8.05, 0.98, 24.16], [-8.0, 4.16, 23.81], [-6.14, 4.03, 24.13], [-8.58, 2.86, 24.96], [-10.42, 2.56, 25.08], [-10.49, 5.83, 25.07], [-8.32, 5.63, 24.91], [-0.54, 4.43, 7.1], [-2.58, 4.37, 7.12], [-2.57, 0.99, 7.39], [-0.84, 0.83, 7.08], [-3.52, 6.12, 7.82], [-5.41, 6.02, 7.89], [-5.41, 2.57, 7.88], [-3.25, 2.56, 8.06], [-0.5, 6.08, 9.82], [-2.68, 5.98, 9.88], [-2.67, 2.61, 9.93], [-0.8, 2.47, 9.94], [-3.48, 1.12, 10.72], [-5.37, 1.01, 10.8], [-5.39, 4.24, 10.82], [-3.21, 4.17, 10.89], [-0.5, 1.07, 12.65], [-2.68, 1.0, 12.69], [-2.67, 4.24, 12.74], [-0.8, 4.1, 12.81], [-3.48, 2.76, 13.58], [-5.36, 2.63, 13.65], [-5.36, 5.87, 13.7], [-3.18, 5.8, 13.74], [-0.5, 2.69, 15.51], [-2.68, 2.63, 15.55], [-2.67, 5.87, 15.59], [-0.8, 5.73, 15.67], [-3.48, 4.39, 16.43], [-5.36, 4.26, 16.51], [-5.36, 0.86, 16.55], [-3.18, 0.8, 16.59], [-0.5, 4.32, 18.36], [-2.68, 4.26, 18.4], [-2.67, 0.86, 18.45], [-0.8, 0.73, 18.52], [-3.48, 6.02, 19.29], [-5.36, 5.89, 19.36], [-5.36, 2.49, 19.41], [-3.18, 2.43, 19.45], [-0.47, 5.96, 21.26], [-2.65, 5.91, 21.28], [-2.65, 2.5, 21.32], [-0.77, 2.38, 21.41], [-3.48, 1.03, 22.17], [-5.35, 0.93, 22.14], [-5.34, 4.15, 22.15], [-3.21, 4.06, 22.31], [-0.64, 0.96, 24.13], [-2.78, 0.9, 24.21], [-2.85, 4.13, 24.21], [-1.01, 4.02, 24.26], [-3.6, 2.65, 25.17], [-5.43, 2.53, 24.96], [-5.54, 5.91, 24.9], [-3.44, 5.69, 25.16], [-11.28, 4.43, 7.1], [-13.32, 4.37, 7.12], [-13.31, 0.99, 7.39], [-11.58, 0.83, 7.08], [-14.25, 6.12, 7.82], [-0.04, 6.02, 7.89], [-0.04, 2.57, 7.88], [-13.98, 2.56, 8.06], [-11.24, 6.08, 9.82], [-13.41, 5.98, 9.88], [-13.4, 2.61, 9.93], [-11.54, 2.47, 9.94], [-14.22, 1.12, 10.72], [-0.0, 1.01, 10.8], [-0.02, 4.24, 10.82], [-13.94, 4.17, 10.89], [-11.24, 1.07, 12.65], [-13.42, 1.0, 12.69], [-13.41, 4.24, 12.74], [-11.53, 4.1, 12.81], [-14.22, 2.76, 13.58], [-16.09, 2.63, 13.65], [-16.1, 5.87, 13.7], [-13.92, 5.8, 13.74], [-11.24, 2.69, 15.51], [-13.42, 2.63, 15.55], [-13.41, 5.87, 15.59], [-11.53, 5.73, 15.67], [-14.22, 4.39, 16.43], [-16.09, 4.26, 16.51], [-16.1, 0.86, 16.55], [-13.92, 0.8, 16.59], [-11.24, 4.32, 18.36], [-13.42, 4.26, 18.4], [-13.41, 0.86, 18.45], [-11.53, 0.73, 18.52], [-14.22, 6.02, 19.29], [-16.09, 5.89, 19.36], [-16.1, 2.49, 19.41], [-13.92, 2.43, 19.45], [-11.25, 5.98, 21.24], [-13.45, 5.95, 21.3], [-13.42, 2.46, 21.31], [-11.53, 2.38, 21.39], [-14.18, 1.04, 22.31], [-16.07, 0.9, 22.29], [-16.1, 4.13, 22.36], [-13.9, 4.05, 22.2], [-11.14, 1.03, 24.13], [-13.44, 0.91, 24.46], [-13.43, 4.08, 24.01], [-11.49, 4.0, 24.39], [-14.48, 2.79, 24.94], [-0.27, 2.53, 25.13], [-0.22, 5.8, 25.2], [-14.16, 5.54, 24.9], [-6.23, 0.83, 37.75], [-7.21, 2.41, 37.35], [-3.13, 2.63, 37.25], [-3.12, 5.66, 37.25], [-7.21, 5.88, 37.35], [-9.23, 5.44, 36.77], [-9.23, 2.85, 36.77], [-3.85, 0.83, 36.48], [-5.68, 4.15, 35.9], [-9.52, 0.83, 36.4], [-3.57, 4.15, 35.86], [-6.27, 6.01, 35.39], [-6.27, 2.28, 35.39], [-8.22, 2.71, 34.96], [-4.19, 2.21, 34.99], [-4.19, 6.08, 34.99], [-8.22, 5.58, 34.96], [-9.5, 4.14, 34.16], [-8.77, 0.83, 34.14], [-1.98, 2.24, 33.33], [-6.02, 2.72, 33.34], [-6.02, 5.58, 33.34], [-1.98, 6.04, 33.33], [-3.94, 5.5, 33.0], [-3.94, 2.79, 33.01], [-6.64, 0.83, 32.56], [-8.54, 4.14, 32.2], [-4.49, 0.83, 32.21], [-6.34, 4.14, 31.78], [-9.04, 6.1, 31.42], [-9.04, 2.17, 31.42], [-3.04, 2.71, 31.02], [-6.94, 2.24, 31.01], [-6.94, 6.04, 31.02], [-3.04, 5.58, 31.03], [-4.21, 4.15, 30.12], [-3.55, 0.83, 30.15], [-4.67, 2.24, 29.11], [-8.77, 2.66, 29.43], [-8.77, 5.58, 29.43], [-4.67, 6.06, 29.15], [-6.67, 5.54, 28.95], [-6.67, 2.68, 28.94], [-9.42, 0.81, 28.53], [-3.1, 4.14, 28.14], [-7.29, 0.8, 28.38], [-9.21, 4.1, 28.13], [-3.58, 6.02, 27.25], [-3.55, 2.29, 27.22], [-5.87, 2.67, 26.74], [-10.13, 2.41, 26.95], [-9.97, 5.87, 27.18], [-5.83, 5.48, 26.97], [-7.32, 4.12, 26.43], [-14.28, 0.83, 37.75], [-15.26, 2.41, 37.35], [-11.18, 2.63, 37.25], [-11.17, 5.66, 37.25], [-15.26, 5.88, 37.35], [-1.17, 5.44, 36.77], [-1.18, 2.85, 36.77], [-11.9, 0.83, 36.48], [-13.73, 4.15, 35.9], [-1.46, 0.83, 36.4], [-11.63, 4.15, 35.86], [-14.32, 6.01, 35.39], [-14.32, 2.28, 35.39], [-0.16, 2.71, 34.96], [-12.24, 2.21, 34.99], [-12.24, 6.08, 34.99], [-0.17, 5.58, 34.96], [-1.45, 4.14, 34.16], [-0.72, 0.83, 34.14], [-10.03, 2.24, 33.33], [-14.07, 2.72, 33.34], [-14.07, 5.58, 33.34], [-10.03, 6.04, 33.33], [-11.99, 5.5, 33.0], [-11.99, 2.79, 33.01], [-14.69, 0.83, 32.56], [-0.49, 4.14, 32.2], [-12.54, 0.83, 32.21], [-14.47, 4.14, 31.93], [-1.08, 6.12, 31.39], [-1.09, 2.17, 31.38], [-10.99, 2.73, 31.12], [-15.11, 2.25, 31.12], [-15.1, 6.04, 31.13], [-10.99, 5.55, 31.12], [-12.32, 4.14, 30.39], [-11.52, 0.82, 30.36], [-12.87, 2.23, 29.68], [-0.81, 2.75, 29.35], [-0.82, 5.58, 29.39], [-12.88, 6.05, 29.69], [-14.81, 5.6, 29.16], [-14.8, 2.72, 29.16], [-1.37, 0.85, 28.46], [-11.43, 4.11, 28.35], [-15.38, 0.84, 28.6], [-0.82, 4.16, 27.87], [-11.85, 6.13, 27.88], [-11.89, 2.11, 27.84], [-13.74, 2.53, 27.41], [-1.37, 2.35, 26.77], [-1.53, 5.97, 27.0], [-13.72, 5.8, 27.44], [-14.42, 4.18, 26.58]], "largest_force_eV_per_A": 0.06}, "notes_on_the_results": {"warnings": ["The Fermi level has reached r²SCAN's own conduction band, whose carriers hold it back, so the barriers are less sure. The edges are read just behind the relaxed atoms."]}, "run_times": ["structure search with the learned potential PET-MAD and D3 (276 atoms): 1,108 s on 16 vCPUs (AMD EPYC).", "r²SCAN+rVV10 potentials and edges of a bulk crystal in our DFT code (8 atoms): 5 s on 16 vCPUs (AMD EPYC).", "HSE06 band edges of a bulk crystal in our DFT code (8 atoms): 9 s on 16 vCPUs (AMD EPYC).", "r²SCAN+rVV10 relaxation of a slab in our DFT code, 5 runs (108 to 276 atoms): 193 to 2,229 s each on 16 vCPUs (AMD EPYC, Intel Xeon).", "r²SCAN+rVV10 single point of a slab in our DFT code, 2 runs (276 atoms): 254 to 294 s each on 60 vCPUs (AMD EPYC, Intel Xeon).", "r²SCAN+rVV10 single point of a slab in our DFT code, 3 runs (108 to 168 atoms): 90 to 144 s each on 16 vCPUs (AMD EPYC, Intel Xeon)."]}